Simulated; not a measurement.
{"material": "Fm-3m GeTe(100) on P4/nmm NdOBr(001)", "family": "junctions of semiconductors and insulators", "design": {"substrate": "NdOBr", "film": "GeTe Fm-3m", "fit": 1}, "method": "One abrupt interface between two stoichiometric slabs in vacuum, at 0 K, with the film strained to the substrate. Indices are on the axes of each space group's standard setting. Each crystal was relaxed beforehand in r²SCAN+rVV10 in VASP. The learned potential PET-MAD ranked its faces and endings, and with D3 chose the arrangement, and but for magnetic metals and some other magnets set the film's thinning and inner displacements and each slab's far face, which DFT holds as they are. r²SCAN+rVV10 in our DFT code (PAW, 480 eV, dipole correction) relaxed up to 6 Å on each side of the interface, and the same atoms of each slab alone, for up to three pairs of endings. The values are those of the pair with the highest work of separation less the cost of its two cuts, which is the potential's less what the bare slabs gain in DFT. Band edges are those of the unstrained bulk crystals in HSE06, plus any spin–orbit shift from r²SCAN in VASP, lined up by the atoms' potentials in each slab's middle, and followed to the interface along any field there.", "check_against_measurements": {"summary": "The valence offsets were compared with published measurements on 103 pairs, whatever face was measured, and the conduction offsets on 40, many of them derived from measured gaps. They were 0.91 and 0.93 eV off (root mean square). Half of the valence offsets were within 0.38 eV, but 19 missed by over 1 eV, and the worst by 3.9 eV. Sorted afterwards, those with a face that is said to be made neutral by a partly filled plane, or with a warning of a field, did no better than predicting no change, and those with a gap of over 6 eV were about 1.2 eV off. The work and the dipole are unchecked. About a fifth of the library was added after this comparison: most of its magnets, ordered alloys and semimetals, every crystal of over 24 atoms, and those with Pr, Nd or a noble gas.", "properties": {"valence offset": {"bar": "missed, with a mean error in a change of 0.92 eV, against a bar of 0.35 and 1.76 for predicting no change", "least_change_taken_as_resolved": "0.95 eV"}, "conduction offset": {"bar": "missed, with a mean error in a change of 0.70 eV, against a bar of 0.35 and 1.42 for predicting no change", "least_change_taken_as_resolved": "0.95 eV"}}}, "known_limit": "Our DFT code often warns that a k-mesh, which is shifted off Γ, lacks the crystal's symmetry. For 107 bulk crystals with that warning, the HSE06 gaps were within 0.1 eV of VASP's. Its effect on the slabs is untested.", "warnings": ["Spin–orbit coupling may close or invert GeTe's gap, which these edges don't allow for, so they may be out by a few tenths of an eV.", "The 4f electrons of Nd are held in the core, as for a trivalent atom, by pslibrary's PAW files with an added f projector that was set by agreement with VASP.", "In real NdOBr, 4f levels can lie inside this gap, which may then be narrower by half an eV or more, and neither code has them.", "Nothing tests how far the two crystals would react in time, or whether this interface could be grown. Other faces, endings or oxygen contents can give very different values."], "substrate": {"formula": "NdOBr", "space_group": "P4/nmm", "lattice_lengths_A": [4.047, 4.047, 7.501], "face": "(001)", "cells_in_the_ending": 1, "outer_planes_before_relaxing": "Br, Nd at 1.5 Å, O₂ at 2.7 Å", "on_the_relaxed_bare_face": "each element's outermost atom lies at a depth of 0.0 Å for Br, 1.6 Å for Nd and 2.8 Å for O", "hse06_gap_eV": 5.5, "r2scan_rvv10_gap_without_spin_orbit_coupling_eV": 4.92, "spin_orbit_coupling_included": true, "bare_ionisation_energy_eV": 7.71, "bare_electron_affinity_eV": 2.22}, "film": {"formula": "GeTe", "space_group": "Fm-3m", "lattice_lengths_A": [5.945, 5.945, 5.945], "face": "(100)", "cells_in_the_ending": 1, "outer_planes_before_relaxing": "GeTe, GeTe at 3.0 Å", "on_the_relaxed_bare_face": "each element's outermost atom lies at a depth of 0.0 Å for Te and 0.4 Å for Ge", "note": "The lattice lengths are the unstrained crystal's, and the bare levels the strained film's.", "hse06_gap_eV": 0.28, "r2scan_rvv10_gap_without_spin_orbit_coupling_eV": 0.12, "spin_orbit_coupling_included": true, "bare_ionisation_energy_eV": 4.19, "bare_electron_affinity_eV": 3.91}, "fit": "1 cell of GeTe(100) on 1 of NdOBr(001), with [01-1] along [100], in 16.4 Å² and 34 atoms; the film is strained by −3.7% and −3.7% in the plane and −0.1% along its normal", "values": {"valence_offset_eV": 3.55, "conduction_offset_eV": -1.66, "work_of_separation_J_per_m2": 0.38, "shortest_distance_across_A": 3.29, "interface_dipole_eV": 0.02, "alignment": "straddling (type I), with the lower conduction edge in GeTe and the higher valence edge in GeTe"}, "standard_errors": {}, "definitions": {"valence_offset_eV": "The film's valence edge less the substrate's.", "conduction_offset_eV": "The film's conduction edge less the substrate's.", "work_of_separation_J_per_m2": "The energy to part the interface into two relaxed slabs, with the film still strained.", "shortest_distance_across_A": "The shortest distance between an atom of the substrate and one of the film.", "interface_dipole_eV": "How far joining raises the film's levels against the substrate's, from where a common vacuum level puts them."}, "search": ["the learned potential PET-MAD, with D3's dispersion, relaxed 32 placings, and has a work of separation of 0.40 J/m² for this one", "NdOBr ends, before relaxing and in one cell of its face, in Br, Nd at 1.5 Å, O₂ at 2.7 Å", "GeTe ends, before relaxing and in one cell of its face, in GeTe, GeTe at 3.0 Å", "the potential has no spin, and was given La in place of Nd"], "other_endings": [], "bonding": "shortest distance across 3.29 Å (Ge–Br, the film's atom first); contacts within 1.17 times their covalent radii and 0.7 Å of both atoms' shortest: none", "structure": {"cell_A": [[4.047, 0.0, 0.0], [0.0, 4.047, 0.0], [0.0, 0.0, 60.48]], "symbols": "Br Nd O O Nd Br Br Nd O O Nd Br Br Nd O O Nd Br Ge Te Ge Te Ge Te Ge Te Ge Te Ge Te Ge Te Ge Te", "substrate_atoms": 18, "positions_from_the_learned_potential_A": [[2.02, 0.0, 7.93], [0.0, 2.02, 9.56], [0.0, 0.0, 10.8], [2.03, 2.02, 10.8], [2.02, 0.0, 12.04], [0.0, 2.02, 13.57], [2.02, 0.0, 15.69], [0.0, 2.02, 17.2], [0.0, 0.0, 18.38], [2.02, 2.02, 18.38], [2.02, 0.0, 19.56], [0.0, 2.02, 21.08], [2.02, 0.0, 23.19], [4.04, 2.02, 24.69], [0.0, 0.0, 25.95], [2.02, 2.02, 25.95], [2.02, 0.0, 27.17], [4.04, 2.03, 28.76], [1.95, 0.1, 52.3], [4.02, 1.96, 52.55], [3.98, 2.06, 49.67], [1.99, 4.02, 49.52], [1.98, 0.01, 46.55], [4.0, 2.03, 46.55], [4.0, 2.03, 43.58], [1.98, 0.01, 43.58], [1.98, 0.01, 40.61], [4.0, 2.03, 40.61], [4.0, 2.03, 37.64], [1.98, 0.01, 37.64], [1.96, 0.0, 34.51], [4.04, 2.04, 34.67], [3.93, 2.03, 31.89], [2.04, 0.02, 31.59]], "relaxed_positions_A": [[2.02, 0.0, 7.93], [0.0, 2.02, 9.56], [0.0, 0.0, 10.8], [2.03, 2.02, 10.8], [2.02, 0.0, 12.04], [0.0, 2.02, 13.57], [2.02, 0.0, 15.69], [0.0, 2.02, 17.2], [0.0, 0.0, 18.38], [2.02, 2.02, 18.38], [2.02, 0.0, 19.56], [0.0, 2.02, 21.08], [2.02, 0.0, 23.19], [4.04, 2.02, 24.71], [-0.0, 0.0, 25.89], [2.02, 2.02, 25.89], [2.02, 0.0, 27.06], [4.04, 2.02, 28.62], [1.97, 0.1, 52.31], [4.04, 1.96, 52.55], [4.0, 2.07, 49.67], [2.01, 4.02, 49.53], [2.0, 0.01, 46.55], [4.02, 2.04, 46.55], [4.02, 2.04, 43.58], [2.0, 0.01, 43.58], [2.0, 0.01, 40.61], [4.02, 2.04, 40.61], [4.02, 2.04, 37.64], [2.0, 0.01, 37.64], [1.99, 0.01, 34.49], [4.01, 2.03, 34.69], [4.03, 2.04, 31.92], [2.0, 0.0, 31.57]], "largest_force_eV_per_A": 0.023}, "run_times": ["structure search with the learned potential PET-MAD and D3 (34 atoms): 94 s on 16 vCPUs (AMD EPYC).", "r²SCAN+rVV10 potentials and edges of a bulk crystal in our DFT code, 2 runs (2 to 6 atoms): 3 to 9 s each on 16 vCPUs (AMD EPYC).", "HSE06 band edges of a bulk crystal in our DFT code (6 atoms): 27 s on 16 vCPUs (AMD EPYC).", "HSE06 band edges of a bulk crystal in our DFT code (2 atoms): 5 s on 16 vCPUs (AMD EPYC).", "r²SCAN+rVV10 relaxation of a slab in our DFT code, 3 runs (16 to 34 atoms): 31 to 157 s each on 16 vCPUs (AMD EPYC).", "r²SCAN+rVV10 single point of a slab in our DFT code, 3 runs (16 to 34 atoms): 14 to 58 s each on 16 vCPUs (AMD EPYC)."]}